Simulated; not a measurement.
{"formula": "Y2Ru3RhSi4", "space_group": "P-4m2", "property": "orbital make-up of the electronic states", "method": {"name": "r²SCAN, with Löwdin's projections of the states", "program": "our DFT code", "known_error": "In our tests on 61 crystals, our DFT code and VASP agreed within 0.05 eV on a centre and 1 point on a share nine times in ten, but another choice of orbitals often changes a share by 10 to 60% of itself, and typically moves a centre by 0.1 eV, or by 0.3 for an early metal's d and 0.7 for a metal's p."}, "notes": ["Our DFT code projects the states on free atoms' orbitals, made orthogonal by Löwdin's method, and our own script averages over energy, so counts and shares are approximate.", "A shell's centre is the mean energy of the middle 80% of its filled states, over all its element's atoms, and its marks are the means around their 10% and 90% points. Its count includes its share of the bonds, so a formally empty shell has one too.", "Energies are from the Fermi level, and states are counted down to −12 eV, or −17 for Y 4d and Si 3p. A shell may have gaps between its marks, so its centre is a mean and needn't be a level. Weight in a distant band can pull a mark far out, and the centre too.", "Densities of states are of both spins, and are converged to about 5%, except beside narrow peaks and in dips. Those at the Fermi level are averaged over about 0.1 eV, so beside a steep edge they take in its tail.", "The rest of the states lies in shells that aren't named, such as most elements' outer s, or in no orbital, as between the atoms. Most metals' empty p shells aren't projected on, so their neighbours' counts and shares take in part of that weight.", "The d shell of Y is wide enough to take in part of the neighbours' states, so its weight in the filled states and at the Fermi level can be too high."], "values": {"filled_shells": {"Y 4d": {"electrons_per_atom": 2.0, "centre_eV": -2.79, "lower_mark_eV": -7.6, "upper_mark_eV": -0.4}, "Ru 4d": {"electrons_per_atom": 7.5, "centre_eV": -2.57, "lower_mark_eV": -5.2, "upper_mark_eV": -0.8}, "Rh 4d": {"electrons_per_atom": 8.4, "centre_eV": -3.31, "lower_mark_eV": -5.4, "upper_mark_eV": -1.5}, "Si 3p": {"electrons_per_atom": 2.8, "centre_eV": -3.69, "lower_mark_eV": -6.1, "upper_mark_eV": -1.2}}, "states_at_the_fermi_level_per_eV_per_atom": 0.38, "mean_states_per_eV_per_atom_in_ranges_from_the_fermi_level": {"−1.5 to 0 eV": 0.67, "−0.3 to 0 eV": 0.42, "0 to 0.3 eV": 0.35, "0 to 1.5 eV": 0.39}, "shares_at_the_fermi_level_percent": {"Ru 4d": 36, "Y 4d": 28, "Si 3p": 17, "Rh 4d": 6, "the rest": 13}, "states_at_the_fermi_level_per_eV_per_atom_of_its_element": {"Y 4d": 0.54, "Ru 4d": 0.46, "Rh 4d": 0.21, "Si 3p": 0.17}}, "structure": {"cell": {"a": 4.133, "c": 9.642}, "sites": [["Y", "2g", 0, 0.5, 0.2462], ["Ru", "1a", 0, 0, 0], ["Ru", "1b", 0.5, 0.5, 0], ["Ru", "1c", 0.5, 0.5, 0.5], ["Rh", "1d", 0, 0, 0.5], ["Si", "2g", 0, 0.5, 0.6215], ["Si", "2g", 0, 0.5, 0.8823]], "relaxed_in": "r²SCAN", "starting_structure": "a guess, made by putting other elements into another crystal's structure, and relaxing or resizing it with learned potentials"}, "ground_state": {"method": "r²SCAN", "program": "our DFT code", "energy_above_hull_meV_per_atom": 0, "magnetic_order": "none"}, "notes_on_the_results": {"notes": ["Within 1.5 eV of the Fermi level the density of states, per eV and atom and averaged over about 0.1 eV, is highest (1.18) at −1.45 eV. Within 1.5 eV of the Fermi level it is lowest (0.29) at +0.40 eV."]}, "run_times": {"this_property": ["Our DFT code, r²SCAN single point with density of states (10 atoms, 324 k-points, 1,792-point k-mesh for the density of states): 26 s on 16 vCPUs (AMD EPYC)."]}}